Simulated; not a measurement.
{"material": "P-62m TaN(11-20) on P4₂/mnm MnO₂(100)", "family": "metals on semiconductors and insulators", "design": {"substrate": "MnO2", "film": "TaN", "fit": 1}, "method": "One abrupt interface between two stoichiometric slabs in vacuum, at 0 K, with the film strained to the substrate. Indices are on the axes of each space group's standard setting. Each crystal was relaxed beforehand in r²SCAN+rVV10 in VASP. The learned potential PET-MAD ranked its faces and endings, and with D3 chose the arrangement, and but for magnetic metals and some other magnets set the film's thinning and inner displacements and each slab's far face, which DFT holds as they are. r²SCAN+rVV10 in our DFT code (PAW, 480 eV, dipole correction) relaxed up to 6 Å on each side of the interface, and the same atoms of each slab alone, for up to three pairs of endings. The values are those of the pair with the highest work of separation less the cost of its two cuts, which is the potential's less what the bare slabs gain in DFT. That pair's bare film is then compared, by its shape, with a table, made once beforehand, of the substrates that this library's calculations relaxed for the same cut of its face. Here the most like of them lies clearly above the lowest in a cell that tiles this one, of those with no more paired anions. So the film is also started from that lowest slab, strained to fit, and relaxed and run in the same way as the search's. It ends 0.63 J/m² lower, so the work of separation, the film's bare levels and the dipole are that film's. Band edges are those of the unstrained bulk crystals in HSE06, plus any spin–orbit shift, lined up by the atoms' potentials in each slab's middle, and followed to the interface along any field there.", "check_against_measurements": {"summary": "The barriers were compared with published measurements on 249 pairs, whatever face was measured and with a pair's two barriers related by its measured gap, and were 0.45 eV off for electrons and 0.53 for holes (root mean square), with the largest misses on wide gaps. Their differences between two substrates under one metal beat predicting none, though for electrons only narrowly without the gaps of over 5 eV, but those between two metals on one substrate didn't: they were 0.44 eV off against 0.38, though 70% of those measured at 0.2 eV or more had the right sign. The works were compared with those of 62 pairs, mostly from liquid drops on ceramics or glass and then raised by 28% (the median by which the solid metals' calculated surface energies exceed their liquids' measured surface tensions), and were 0.76 J/m² too high on average, most of all on nitrides, SiC and diamond, and their differences were worse than predicting none (1.04 against 0.54 J/m²). The dipole is unchecked. Where two metals' barriers were calculated to differ by 0.65 eV or more, the measured difference was typically a third of that, so a ranking of metals is the calculation's, and may not hold in real contacts. The 25 electron barriers that were calculated at 0.6 eV or less, with 1.5 eV or more for holes, were 0.5 eV too low on average. About a fifth of the library was added after this comparison: most of its magnets, ordered alloys and semimetals, every crystal of over 24 atoms, and those with Pr, Nd or a noble gas. Eleven electron barriers with those metals, seven of them Cr's, were then 0.77 eV off, or 0.43 without Cr on BN, which was 2.2 eV too low. Three more were stopped unfinished.", "properties": {"electron barrier": {"bar": "missed, with an error in a change of substrate of 0.63 eV, against a bar of 0.40 and 1.31 for predicting no change", "least_change_taken_as_resolved": "0.65 eV"}, "hole barrier": {"bar": "missed, with an error in a change of substrate of 0.80 eV, against a bar of 0.40 and 1.71 for predicting no change", "least_change_taken_as_resolved": "0.8 eV"}}, "failed": {"a barrier's change between two metals on one substrate": "an error of 0.44 eV, against a bar of 0.40 and 0.38 for predicting no change", "work of separation": "an error in a change of 1.04 J/m², against a bar of 0.45 and 0.54 for predicting no change"}}, "known_limit": "Against measurements of liquid metals on crystals with a gap, this method's works of separation did worse than predicting no change. They are those of ideal, clean faces, and can be many times the measured ones, above all on diamond, SiC and nitrides.", "warnings": ["HSE06 can miss a magnet's gap by over 1 eV. It makes those of iron(III)'s and chromium(III)'s oxides too wide, and those of manganese(II)'s compounds too narrow.", "Nothing tests how far the two crystals would react in time, or whether this interface could be grown. Other faces, endings or oxygen contents can give very different values."], "caution": "Some of these results are doubtful; see the notes after them.", "substrate": {"formula": "MnO2", "space_group": "P4_2/mnm", "lattice_lengths_A": [4.381, 4.381, 2.862], "face": "(100)", "cells_in_the_ending": 1, "outer_planes_before_relaxing": "O, Mn at 0.9 Å, O at 1.7 Å, O at 2.2 Å", "on_the_relaxed_bare_face": "each element's outermost atom lies at a depth of 0.0 Å for O and 0.9 Å for Mn", "space_group_note": "The group is that without the spins. The cell was relaxed in a magnetic order of lower symmetry.", "hse06_gap_eV": 1.77, "r2scan_rvv10_gap_without_spin_orbit_coupling_eV": 0.38, "spin_orbit_coupling_included": false, "bare_ionisation_energy_eV": 8.59, "bare_electron_affinity_eV": 6.82}, "film": {"formula": "TaN", "space_group": "P-62m", "lattice_lengths_A": [5.193, 5.193, 2.905], "face": "(11-20)", "cells_in_the_ending": 1, "outer_planes_before_relaxing": "N₂, N at 0.5 Å, Ta₃ at 1.0 Å, N₂ at 2.6 Å", "on_the_relaxed_bare_face": "each element's outermost atom lies at a depth of 0.0 Å for N and 0.6 Å for Ta", "note": "The lattice lengths are the unstrained crystal's, and the bare levels the strained film's.", "bare_work_function_eV": 5.07}, "fit": "1 cell of TaN(11-20) on 2 of MnO₂(100), with [0001] along [001], in 25.1 Å² and 90 atoms; the film is strained by −1.5% and −2.6% in the plane and +1.8% along its normal", "values": {"electron_barrier_eV": 0.14, "hole_barrier_eV": 1.63, "work_of_separation_J_per_m2": null, "shortest_distance_across_A": 1.94, "interface_dipole_eV": -1.89}, "standard_errors": {"electron_barrier_eV": 0.2, "hole_barrier_eV": 0.2, "interface_dipole_eV": 0.2}, "definitions": {"electron_barrier_eV": "The substrate's conduction edge less the Fermi level.", "hole_barrier_eV": "The Fermi level less the substrate's valence edge.", "work_of_separation_J_per_m2": "The energy to part the interface into two relaxed slabs, with the film still strained.", "shortest_distance_across_A": "The shortest distance between an atom of the substrate and one of the film.", "interface_dipole_eV": "How far joining raises the film's levels against the substrate's, from where a common vacuum level puts them.", "standard_errors": "Rough allowances for tied endings, a field in a slab, charge in r²SCAN's bands or a semimetal's gap on the k-mesh. They aren't statistical, and leave out the method's own error."}, "search": ["MnO₂ ends, before relaxing and in one cell of its face, in O, Mn at 0.9 Å, O at 1.7 Å, O at 2.2 Å", "TaN ends, before relaxing and in one cell of its face, in N₂, N at 0.5 Å, Ta₃ at 1.0 Å, N₂ at 2.6 Å", "the potential has no spin, and was given Ge in place of Mn"], "other_endings": [], "bonding": "shortest distance across 1.94 Å (N–Mn, the film's atom first); contacts within 1.17 times their covalent radii and 0.7 Å of both atoms' shortest: N–Mn 8.0 per nm² at 1.94–2.06 Å, Ta–O 12.0 per nm² at 2.14–2.21 Å", "magnetism": ["bulk MnO₂ is antiferromagnetic, with 2.7 µB on Mn, which came lowest from 7 collinear starts in VASP's r²SCAN before it was relaxed, by 5 meV for each magnetic atom; longer and non-collinear orders weren't tried, and the real crystal's may differ", "in our DFT code's spheres, which differ from VASP's, its magnetic atoms nearest the interface have 2.4 to 2.5 µB on Mn, against 2.4 µB on Mn at the bare face; inside the slab they have 2.4 µB on Mn", "MnO₂'s cells are counted as magnetic ones, and its slab's moments needn't cancel", "with spins started as in the bulk, the joined cell has 0.5 µB, and its parts 0.0"], "moments_of_the_structures_atoms_bohr_magnetons": [-0.03, -2.41, -0.03, 0.04, 2.38, 0.05, -0.04, -2.4, -0.05, 0.05, 2.4, 0.05, -0.05, -2.39, -0.05, 0.05, 2.4, 0.05, -0.05, -2.4, -0.05, 0.05, 2.4, 0.04, -0.05, -2.35, -0.0, 0.08, 2.44, 0.03, -0.03, -2.41, -0.03, 0.04, 2.38, 0.05, -0.04, -2.4, -0.05, 0.05, 2.4, 0.05, -0.05, -2.4, -0.05, 0.05, 2.4, 0.05, -0.05, -2.39, -0.04, 0.05, 2.4, 0.04, -0.06, -2.4, -0.04, 0.06, 2.5, 0.01, -0.0, -0.0, -0.0, 0.0, -0.0, -0.0, 0.0, -0.0, -0.0, 0.0, 0.0, 0.0, 0.0, 0.0, 0.0, 0.0, 0.0, 0.0, 0.04, 0.01, 0.0, 0.0, 0.01, 0.01, 0.02, 0.01, 0.02, 0.04, -0.02, -0.02], "structure": {"cell_A": [[2.862, 0.0, 0.0], [0.0, 8.762, 0.0], [0.0, 0.0, 48.0]], "symbols": "O Mn O O Mn O O Mn O O Mn O O Mn O O Mn O O Mn O O Mn O O Mn O O Mn O O Mn O O Mn O O Mn O O Mn O O Mn O O Mn O O Mn O O Mn O O Mn O O Mn O Ta Ta Ta N N N Ta Ta Ta N N N Ta Ta Ta N N N Ta Ta Ta N N N Ta Ta Ta N N N", "substrate_atoms": 60, "positions_from_the_learned_potential_A": [[2.86, 2.79, 6.89], [1.43, 2.26, 7.86], [0.0, 1.19, 8.63], [1.43, 3.45, 9.26], [0.0, 8.76, 10.07], [1.43, 0.85, 10.92], [2.86, 3.04, 11.43], [1.43, 2.19, 12.28], [0.0, 1.33, 13.14], [1.43, 3.52, 13.62], [0.0, 0.0, 14.47], [1.43, 0.86, 15.33], [0.0, 3.05, 15.81], [1.43, 2.19, 16.66], [0.0, 1.33, 17.52], [1.43, 3.52, 18.0], [0.0, 0.0, 18.86], [1.43, 0.86, 19.71], [0.0, 3.05, 20.19], [1.43, 2.19, 21.05], [0.0, 1.33, 21.9], [1.43, 3.52, 22.38], [0.0, 0.0, 23.24], [1.43, 0.84, 24.1], [0.0, 3.04, 24.59], [1.43, 2.18, 25.41], [0.0, 1.29, 26.26], [1.43, 3.46, 26.79], [2.86, 0.07, 27.64], [1.43, 1.19, 28.48], [2.86, 7.17, 6.89], [1.43, 6.65, 7.86], [0.0, 5.57, 8.63], [1.43, 7.84, 9.26], [0.0, 4.38, 10.07], [1.43, 5.23, 10.92], [2.86, 7.42, 11.43], [1.43, 6.57, 12.28], [0.0, 5.71, 13.14], [1.43, 7.9, 13.62], [0.0, 4.38, 14.47], [1.43, 5.24, 15.33], [0.0, 7.43, 15.81], [1.43, 6.57, 16.66], [0.0, 5.71, 17.52], [1.43, 7.9, 18.0], [0.0, 4.38, 18.86], [1.43, 5.24, 19.71], [0.0, 7.43, 20.19], [1.43, 6.57, 21.05], [0.0, 5.71, 21.9], [1.43, 7.9, 22.38], [0.0, 4.38, 23.24], [1.43, 5.23, 24.12], [2.86, 7.44, 24.66], [1.43, 6.55, 25.47], [2.86, 5.7, 26.33], [1.43, 7.88, 26.93], [0.0, 4.31, 27.65], [1.43, 5.2, 28.5], [0.0, 1.39, 41.11], [1.43, 4.25, 40.8], [1.43, 7.29, 40.81], [0.0, 5.77, 40.77], [0.0, 2.94, 39.85], [2.86, 8.59, 39.85], [2.86, 5.76, 38.45], [1.43, 8.68, 38.25], [1.43, 2.85, 38.25], [2.86, 1.38, 37.69], [2.86, 7.41, 37.28], [2.86, 4.11, 37.28], [2.86, 1.38, 35.69], [1.43, 4.29, 35.65], [1.43, 7.23, 35.65], [2.86, 5.76, 35.09], [2.86, 3.07, 34.6], [2.86, 8.45, 34.59], [0.0, 5.73, 32.96], [1.43, 8.72, 33.03], [1.43, 2.78, 33.02], [2.86, 1.36, 32.31], [2.86, 7.56, 32.08], [2.86, 3.92, 32.03], [0.0, 1.4, 30.18], [1.43, 4.25, 30.44], [1.43, 7.24, 30.53], [2.86, 5.76, 30.54], [0.0, 3.24, 29.34], [0.0, 8.18, 29.42]], "relaxed_positions_A": [[2.86, 2.79, 6.89], [1.43, 2.26, 7.86], [0.0, 1.19, 8.63], [1.43, 3.45, 9.26], [0.0, 8.76, 10.07], [1.43, 0.85, 10.92], [2.86, 3.04, 11.43], [1.43, 2.19, 12.28], [0.0, 1.33, 13.14], [1.43, 3.52, 13.62], [0.0, 0.0, 14.47], [1.43, 0.86, 15.33], [0.0, 3.05, 15.81], [1.43, 2.19, 16.66], [0.0, 1.33, 17.52], [1.43, 3.52, 18.0], [0.0, 0.0, 18.86], [1.43, 0.86, 19.71], [0.0, 3.05, 20.19], [1.43, 2.19, 21.05], [0.0, 1.33, 21.9], [1.43, 3.52, 22.38], [0.0, 0.0, 23.24], [1.43, 0.87, 24.07], [0.0, 3.06, 24.57], [1.43, 2.18, 25.39], [0.0, 1.29, 26.2], [1.43, 3.43, 26.8], [2.86, 0.11, 27.61], [1.43, 1.19, 28.48], [2.86, 7.17, 6.89], [1.43, 6.65, 7.86], [0.0, 5.57, 8.63], [1.43, 7.84, 9.26], [0.0, 4.38, 10.07], [1.43, 5.23, 10.92], [2.86, 7.42, 11.43], [1.43, 6.57, 12.28], [0.0, 5.71, 13.14], [1.43, 7.9, 13.62], [0.0, 4.38, 14.47], [1.43, 5.24, 15.33], [0.0, 7.43, 15.81], [1.43, 6.57, 16.66], [0.0, 5.71, 17.52], [1.43, 7.9, 18.0], [0.0, 4.38, 18.86], [1.43, 5.24, 19.71], [0.0, 7.43, 20.19], [1.43, 6.57, 21.05], [0.0, 5.71, 21.9], [1.43, 7.9, 22.38], [0.0, 4.38, 23.24], [1.43, 5.26, 24.11], [2.86, 7.46, 24.65], [1.43, 6.56, 25.46], [2.86, 5.68, 26.3], [1.43, 7.87, 26.95], [0.0, 4.32, 27.6], [1.43, 5.19, 28.49], [0.0, 1.35, 41.1], [1.43, 4.21, 40.8], [1.43, 7.26, 40.8], [0.0, 5.73, 40.76], [0.0, 2.91, 39.85], [2.86, 8.56, 39.84], [2.86, 5.73, 38.44], [1.43, 8.65, 38.24], [1.43, 2.82, 38.24], [2.86, 1.35, 37.68], [2.86, 7.38, 37.28], [2.86, 4.08, 37.27], [2.86, 1.34, 35.68], [1.43, 4.26, 35.64], [1.43, 7.2, 35.64], [2.86, 5.73, 35.08], [2.86, 3.04, 34.59], [2.86, 8.42, 34.59], [0.0, 5.71, 32.97], [1.43, 8.69, 33.02], [1.43, 2.76, 33.01], [2.86, 1.34, 32.31], [2.86, 7.53, 32.06], [2.86, 3.9, 32.02], [0.0, 1.34, 30.16], [1.43, 4.2, 30.38], [1.43, 7.2, 30.47], [2.86, 5.72, 30.48], [0.0, 3.2, 29.33], [0.0, 8.16, 29.42]], "largest_force_eV_per_A": 0.057}, "notes_on_the_results": {"warnings": ["The Fermi level has reached r²SCAN's own conduction band, whose carriers hold it back, so the barriers are less sure. The edges are read just behind the relaxed atoms.", "Alone, the slab of TaN has rearranged, moving an atom of Ta by 1.4 Å. Its bare levels are that slab's, and the work is measured against it.", "The joined cell is the search's own, and wasn't started again from the lower bare film, so it may not be the lowest. A lower one would have a higher work, and could have another line-up and dipole.", "The comparison with measurements had each search's own bare slabs and joined cell, so it doesn't test a work that is found this way."], "why_null": "Values of work_of_separation_J_per_m2 that aren't known to be sound are left out."}, "run_times": ["structure search with the learned potential PET-MAD and D3 (90 atoms): 206 s on 16 vCPUs (AMD EPYC).", "r²SCAN+rVV10 potentials and edges of a bulk crystal in our DFT code (6 atoms): 7 s on 16 vCPUs (AMD EPYC).", "HSE06 band edges of a bulk crystal in our DFT code (6 atoms): 12 s on 16 vCPUs (AMD EPYC).", "r²SCAN+rVV10 relaxation of a slab in our DFT code, 3 runs (30 to 90 atoms): 43 to 450 s each on 16 vCPUs (AMD EPYC, Intel Xeon).", "r²SCAN+rVV10 single point of a slab in our DFT code (90 atoms): 262 s on 60 vCPUs (Intel Xeon).", "r²SCAN+rVV10 single point of a slab in our DFT code, 2 runs (30 to 60 atoms): 19 to 104 s each on 16 vCPUs (AMD EPYC).", "r²SCAN+rVV10 relaxation of the film that starts from the table's slab in our DFT code (30 atoms): 65 s on 16 vCPUs (Intel Xeon).", "r²SCAN+rVV10 single point of the film that starts from the table's slab in our DFT code (30 atoms): 73 s on 16 vCPUs (Intel Xeon).", "HSE06 band edges of MnO₂, at listed points and over the zone, in our DFT code (6 atoms): 13 s on 16 vCPUs (AMD EPYC)."]}